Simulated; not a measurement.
{"material": "P-6m2 GaSe(0001) on I-42d ZnSiAs₂(110)", "family": "junctions of semiconductors and insulators", "design": {"substrate": "ZnSiAs2", "film": "GaSe", "fit": 1}, "method": "One abrupt interface between two stoichiometric slabs in vacuum, at 0 K, with the film strained to the substrate. Indices are on the axes of each space group's standard setting. Each crystal was relaxed beforehand in r²SCAN+rVV10 in VASP. The learned potential PET-MAD ranked its faces and endings, and with D3 chose the arrangement, and but for magnetic metals and some other magnets set the film's thinning and inner displacements and each slab's far face, which DFT holds as they are. r²SCAN+rVV10 in our DFT code (PAW, 480 eV, dipole correction) relaxed up to 6 Å on each side of the interface, and the same atoms of each slab alone, for up to three pairs of endings. The values are those of the pair with the highest work of separation less the cost of its two cuts, which is the potential's less what the bare slabs gain in DFT. Band edges are those of the unstrained bulk crystals in HSE06, plus any spin–orbit shift from r²SCAN in VASP, lined up by the atoms' potentials in each slab's middle, and followed to the interface along any field there.", "check_against_measurements": {"summary": "The valence offsets were compared with published measurements on 103 pairs, whatever face was measured, and the conduction offsets on 40, many of them derived from measured gaps. They were 0.91 and 0.93 eV off (root mean square). Half of the valence offsets were within 0.38 eV, but 19 missed by over 1 eV, and the worst by 3.9 eV. Sorted afterwards, those with a face that is said to be made neutral by a partly filled plane, or with a warning of a field, did no better than predicting no change, and those with a gap of over 6 eV were about 1.2 eV off. The work and the dipole are unchecked. About a fifth of the library was added after this comparison: most of its magnets, ordered alloys and semimetals, every crystal of over 24 atoms, and those with Pr, Nd or a noble gas.", "properties": {"valence offset": {"bar": "missed, with a mean error in a change of 0.92 eV, against a bar of 0.35 and 1.76 for predicting no change", "least_change_taken_as_resolved": "0.95 eV"}, "conduction offset": {"bar": "missed, with a mean error in a change of 0.70 eV, against a bar of 0.35 and 1.42 for predicting no change", "least_change_taken_as_resolved": "0.95 eV"}}}, "known_limit": "Our DFT code often warns that a k-mesh, which is shifted off Γ, lacks the crystal's symmetry. For 107 bulk crystals with that warning, the HSE06 gaps were within 0.1 eV of VASP's. Its effect on the slabs is untested.", "warnings": ["Nothing tests how far the two crystals would react in time, or whether this interface could be grown. Other faces, endings or oxygen contents can give very different values."], "substrate": {"formula": "ZnSiAs2", "space_group": "I-42d", "lattice_lengths_A": [5.592, 5.592, 10.902], "face": "(110)", "cells_in_the_ending": 1, "outer_planes_before_relaxing": "ZnSiAs₂, ZnSiAs₂ at 2.0 Å", "on_the_relaxed_bare_face": "each element's outermost atom lies at a depth of 0.0 Å for As, 0.8 Å for Zn and 0.9 Å for Si", "hse06_gap_eV": 1.69, "r2scan_rvv10_gap_without_spin_orbit_coupling_eV": 1.37, "spin_orbit_coupling_included": true, "bare_ionisation_energy_eV": 5.37, "bare_electron_affinity_eV": 3.67}, "film": {"formula": "GaSe", "space_group": "P-6m2", "lattice_lengths_A": [3.76, 3.76, 16.028], "face": "(0001)", "cells_in_the_ending": 1, "outer_planes_before_relaxing": "Se, Ga at 1.2 Å", "on_the_relaxed_bare_face": "each element's outermost atom lies at a depth of 0.0 Å for Se and 1.2 Å for Ga", "note": "The lattice lengths are the unstrained crystal's, and the bare levels the strained film's.", "hse06_gap_eV": 1.78, "r2scan_rvv10_gap_without_spin_orbit_coupling_eV": 1.39, "spin_orbit_coupling_included": true, "bare_ionisation_energy_eV": 5.42, "bare_electron_affinity_eV": 3.64}, "fit": "7 cells of GaSe(0001) on 2 of ZnSiAs₂(110), with [10-10] along [1-11], in 86.2 Å² and 208 atoms; the film is strained by +4.8% and −4.0% in the plane and −0.3% along its normal", "values": {"valence_offset_eV": -0.11, "conduction_offset_eV": -0.02, "work_of_separation_J_per_m2": 0.21, "shortest_distance_across_A": 3.56, "interface_dipole_eV": -0.05, "alignment": "between types I and II, as the two conduction edges are nearly level"}, "standard_errors": {"valence_offset_eV": 0.01, "conduction_offset_eV": 0.01, "shortest_distance_across_A": 0.01}, "definitions": {"valence_offset_eV": "The film's valence edge less the substrate's.", "conduction_offset_eV": "The film's conduction edge less the substrate's.", "work_of_separation_J_per_m2": "The energy to part the interface into two relaxed slabs, with the film still strained.", "shortest_distance_across_A": "The shortest distance between an atom of the substrate and one of the film.", "interface_dipole_eV": "How far joining raises the film's levels against the substrate's, from where a common vacuum level puts them.", "standard_errors": "Rough allowances for tied endings, a field in a slab, charge in r²SCAN's bands or a semimetal's gap on the k-mesh. They aren't statistical, and leave out the method's own error."}, "search": ["the learned potential PET-MAD, with D3's dispersion, relaxed 32 placings of 2 pairs of endings, and has a work of separation of 0.20 J/m² for this one", "ZnSiAs₂ ends, before relaxing and in one cell of its face, in ZnSiAs₂, ZnSiAs₂ at 2.0 Å", "GaSe ends, before relaxing and in one cell of its face, in Se, Ga at 1.2 Å"], "other_endings": ["in the same DFT with GaSe ending in another arrangement of the same planes, which ranks 0.00 J/m² behind: valence offset −0.13 eV, conduction offset −0.04 eV, dipole −0.05 eV and work of separation 0.21 J/m², with a bare ionisation energy of 5.44 eV for GaSe and Se–As nearest across (its joined cell's furthest atom, of Si, moved 0.67 Å)", "another pair of endings ties with the first, in this ranking or in the potential's alone, so its values could have come first"], "bonding": "shortest distance across 3.56 Å (Se–As, the film's atom first); contacts within 1.17 times their covalent radii and 0.7 Å of both atoms' shortest: none", "structure": {"cell_A": [[6.734, 0.0, 0.0], [2.553, 12.802, 0.0], [0.0, 0.0, 69.12]], "symbols": "As Zn Si As As Zn Si As As Zn Si As As Zn Si As As Zn Si As As Zn Si As As Zn Si As As Zn Si As As Zn Si As As Zn Si As As Zn Si As As Zn Si As As Zn Si As As Zn Si As As Zn Si As As Zn Si As As Zn Si As As Zn Si As As Zn Si As As Zn Si As As Zn Si As As Zn Si As As Zn Si As As Zn Si As Se Ga Ga Se Se Ga Ga Se Se Ga Ga Se Se Ga Ga Se Se Ga Ga Se Se Ga Ga Se Se Ga Ga Se Se Ga Ga Se Se Ga Ga Se Se Ga Ga Se Se Ga Ga Se Se Ga Ga Se Se Ga Ga Se Se Ga Ga Se Se Ga Ga Se Se Ga Ga Se Se Ga Ga Se Se Ga Ga Se Se Ga Ga Se Se Ga Ga Se Se Ga Ga Se Se Ga Ga Se Se Ga Ga Se Se Ga Ga Se Se Ga Ga Se Se Ga Ga Se Se Ga Ga Se Se Ga Ga Se", "substrate_atoms": 96, "positions_from_the_learned_potential_A": [[1.37, 3.94, 7.36], [6.03, 3.01, 8.16], [6.21, 12.43, 8.18], [5.73, 0.6, 7.66], [2.27, 0.79, 9.65], [2.26, 3.27, 9.6], [2.59, 12.79, 9.69], [4.59, 4.02, 9.79], [5.69, 0.82, 11.65], [3.38, 0.01, 11.71], [5.69, 3.18, 11.71], [1.19, 3.96, 11.72], [4.56, 3.96, 13.62], [6.73, 0.0, 13.67], [2.32, 3.2, 13.67], [2.29, 0.84, 13.72], [1.25, 4.04, 15.6], [5.69, 3.2, 15.65], [3.37, 0.0, 15.65], [5.6, 0.76, 15.7], [2.23, 0.76, 17.57], [2.32, 3.2, 17.62], [6.73, 0.0, 17.62], [4.61, 4.04, 17.67], [5.66, 0.84, 19.55], [3.37, 0.0, 19.6], [5.69, 3.2, 19.6], [1.19, 3.96, 19.65], [4.56, 3.96, 21.53], [6.73, 0.0, 21.58], [2.32, 3.2, 21.58], [2.29, 0.84, 21.63], [1.25, 4.04, 23.5], [5.69, 3.2, 23.55], [3.37, 0.0, 23.55], [5.6, 0.76, 23.6], [2.24, 0.76, 25.5], [2.33, 3.21, 25.52], [2.55, 12.79, 25.52], [4.64, 4.02, 25.58], [5.64, 0.83, 27.44], [3.31, 0.08, 27.63], [5.71, 3.2, 27.54], [1.2, 4.02, 27.56], [4.66, 3.81, 29.58], [2.88, 12.61, 29.09], [2.59, 2.85, 29.02], [2.4, 0.77, 29.85], [6.01, 10.34, 7.36], [3.94, 9.41, 8.16], [1.56, 6.02, 8.18], [3.63, 7.0, 7.66], [6.91, 7.2, 9.65], [6.91, 9.67, 9.6], [4.68, 6.39, 9.69], [2.5, 10.42, 9.79], [3.59, 7.22, 11.65], [1.29, 6.41, 11.71], [3.59, 9.58, 11.71], [5.83, 10.36, 11.72], [2.47, 10.36, 13.62], [4.64, 6.4, 13.67], [6.96, 9.6, 13.67], [6.94, 7.24, 13.72], [5.89, 10.44, 15.6], [3.6, 9.6, 15.65], [8.01, 6.4, 15.65], [3.51, 7.16, 15.7], [6.88, 7.16, 17.57], [6.96, 9.6, 17.62], [4.64, 6.4, 17.62], [2.52, 10.44, 17.67], [3.57, 7.24, 19.55], [8.01, 6.4, 19.6], [3.6, 9.6, 19.6], [5.83, 10.36, 19.65], [2.47, 10.36, 21.53], [4.64, 6.4, 21.58], [6.96, 9.6, 21.58], [6.94, 7.24, 21.63], [5.89, 10.44, 23.5], [3.6, 9.6, 23.55], [8.01, 6.4, 23.55], [3.51, 7.16, 23.6], [6.88, 7.16, 25.5], [6.99, 9.61, 25.51], [4.64, 6.38, 25.51], [2.55, 10.43, 25.57], [3.55, 7.23, 27.43], [7.95, 6.5, 27.63], [3.64, 9.6, 27.52], [5.87, 10.41, 27.57], [2.61, 10.19, 29.56], [4.97, 6.22, 29.08], [7.26, 9.23, 29.03], [7.05, 7.15, 29.87], [3.22, 12.12, 61.76], [7.74, 12.16, 60.61], [7.74, 12.16, 58.17], [3.21, 12.12, 57.02], [2.18, 10.26, 53.76], [3.22, 12.13, 52.61], [3.23, 12.14, 50.18], [2.19, 10.26, 49.03], [3.21, 12.12, 45.77], [7.73, 12.16, 44.62], [7.74, 12.16, 42.19], [3.21, 12.12, 41.04], [2.18, 10.26, 37.78], [3.22, 12.14, 36.63], [3.21, 12.14, 34.19], [2.15, 10.26, 33.08], [6.7, 10.29, 61.76], [4.49, 10.33, 60.61], [4.49, 10.33, 58.17], [6.7, 10.29, 57.02], [5.67, 8.43, 53.76], [6.71, 10.31, 52.61], [6.71, 10.31, 50.18], [5.67, 8.43, 49.03], [6.69, 10.29, 45.77], [4.48, 10.33, 44.62], [4.49, 10.33, 42.19], [6.7, 10.29, 41.04], [5.67, 8.43, 37.78], [6.71, 10.3, 36.65], [6.69, 10.3, 34.22], [5.65, 8.44, 33.05], [6.93, 6.63, 61.76], [4.72, 6.68, 60.61], [4.72, 6.68, 58.17], [6.93, 6.63, 57.02], [5.9, 4.78, 53.76], [6.94, 6.65, 52.61], [6.95, 6.65, 50.18], [5.9, 4.78, 49.03], [6.93, 6.63, 45.77], [4.71, 6.67, 44.62], [4.72, 6.67, 42.19], [6.93, 6.63, 41.04], [5.9, 4.78, 37.78], [6.94, 6.65, 36.62], [6.95, 6.65, 34.18], [5.91, 4.78, 33.04], [3.45, 8.46, 61.76], [7.97, 8.51, 60.61], [7.97, 8.5, 58.17], [3.45, 8.46, 57.02], [2.42, 6.6, 53.76], [3.46, 8.48, 52.61], [3.46, 8.48, 50.18], [2.42, 6.61, 49.03], [3.44, 8.46, 45.77], [7.97, 8.5, 44.62], [7.97, 8.5, 42.19], [3.45, 8.46, 41.04], [2.42, 6.6, 37.78], [3.46, 8.47, 36.63], [3.45, 8.47, 34.19], [2.43, 6.6, 33.02], [7.17, 2.98, 61.76], [4.96, 3.02, 60.61], [4.95, 3.02, 58.17], [7.16, 2.97, 57.02], [6.13, 1.12, 53.76], [7.17, 2.99, 52.61], [7.18, 2.99, 50.18], [6.14, 1.12, 49.03], [7.16, 2.97, 45.77], [4.95, 3.01, 44.62], [4.95, 3.01, 42.19], [7.16, 2.97, 41.04], [6.13, 1.12, 37.78], [7.17, 2.99, 36.62], [7.17, 2.98, 34.18], [6.13, 1.11, 33.01], [3.68, 4.8, 61.76], [1.47, 4.85, 60.61], [1.47, 4.85, 58.17], [3.68, 4.8, 57.02], [2.65, 2.95, 53.76], [3.69, 4.82, 52.61], [3.69, 4.82, 50.18], [2.65, 2.95, 49.03], [3.68, 4.8, 45.77], [1.46, 4.84, 44.62], [1.47, 4.84, 42.19], [3.68, 4.8, 41.04], [2.65, 2.95, 37.78], [3.69, 4.82, 36.63], [3.69, 4.83, 34.19], [2.65, 2.96, 33.04], [3.91, 1.15, 61.76], [1.71, 1.19, 60.61], [1.7, 1.19, 58.17], [3.91, 1.14, 57.02], [5.43, 12.09, 53.76], [3.92, 1.16, 52.61], [3.93, 1.16, 50.18], [5.44, 12.09, 49.03], [3.91, 1.14, 45.77], [1.7, 1.18, 44.62], [1.7, 1.18, 42.19], [3.91, 1.14, 41.04], [5.43, 12.09, 37.78], [3.93, 1.16, 36.62], [3.92, 1.16, 34.17], [5.43, 12.07, 33.06]], "relaxed_positions_A": [[1.37, 3.94, 7.36], [6.03, 3.01, 8.16], [6.21, 12.43, 8.18], [5.73, 0.6, 7.66], [2.27, 0.79, 9.65], [2.26, 3.27, 9.6], [2.59, 12.79, 9.69], [4.59, 4.02, 9.79], [5.69, 0.82, 11.65], [3.38, 0.01, 11.71], [5.69, 3.18, 11.71], [1.19, 3.96, 11.72], [4.56, 3.96, 13.62], [6.73, 0.0, 13.67], [2.32, 3.2, 13.67], [2.29, 0.84, 13.72], [1.25, 4.04, 15.6], [5.69, 3.2, 15.65], [3.37, 0.0, 15.65], [5.6, 0.76, 15.7], [2.23, 0.76, 17.57], [2.32, 3.2, 17.62], [6.73, 0.0, 17.62], [4.61, 4.04, 17.67], [5.66, 0.84, 19.55], [3.37, 0.0, 19.6], [5.69, 3.2, 19.6], [1.19, 3.96, 19.65], [4.56, 3.96, 21.53], [6.73, 0.0, 21.58], [2.32, 3.2, 21.58], [2.29, 0.84, 21.63], [1.25, 4.04, 23.5], [5.69, 3.2, 23.55], [3.37, 0.0, 23.55], [5.6, 0.76, 23.6], [2.23, 0.76, 25.5], [2.34, 3.21, 25.53], [2.55, 12.79, 25.52], [4.64, 4.02, 25.59], [5.65, 0.82, 27.44], [3.32, 0.1, 27.62], [5.71, 3.19, 27.54], [1.19, 4.03, 27.58], [4.66, 3.79, 29.56], [2.91, 12.6, 29.09], [2.58, 2.83, 29.0], [2.43, 0.76, 29.86], [6.01, 10.34, 7.36], [3.94, 9.41, 8.16], [1.56, 6.02, 8.18], [3.63, 7.0, 7.66], [6.91, 7.2, 9.65], [6.91, 9.67, 9.6], [4.68, 6.39, 9.69], [2.5, 10.42, 9.79], [3.59, 7.22, 11.65], [1.29, 6.41, 11.71], [3.59, 9.58, 11.71], [5.83, 10.36, 11.72], [2.47, 10.36, 13.62], [4.64, 6.4, 13.67], [6.96, 9.6, 13.67], [6.94, 7.24, 13.72], [5.89, 10.44, 15.6], [3.6, 9.6, 15.65], [8.01, 6.4, 15.65], [3.51, 7.16, 15.7], [6.88, 7.16, 17.57], [6.96, 9.6, 17.62], [4.64, 6.4, 17.62], [2.52, 10.44, 17.67], [3.57, 7.24, 19.55], [8.01, 6.4, 19.6], [3.6, 9.6, 19.6], [5.83, 10.36, 19.65], [2.47, 10.36, 21.53], [4.64, 6.4, 21.58], [6.96, 9.6, 21.58], [6.94, 7.24, 21.63], [5.89, 10.44, 23.5], [3.6, 9.6, 23.55], [8.01, 6.4, 23.55], [3.51, 7.16, 23.6], [6.87, 7.16, 25.5], [6.99, 9.61, 25.52], [4.64, 6.38, 25.51], [2.55, 10.43, 25.58], [3.56, 7.23, 27.43], [7.96, 6.51, 27.63], [3.64, 9.59, 27.51], [5.86, 10.41, 27.58], [2.6, 10.17, 29.55], [4.99, 6.2, 29.09], [7.25, 9.22, 29.01], [7.06, 7.15, 29.88], [3.21, 12.12, 61.76], [7.74, 12.16, 60.61], [7.74, 12.16, 58.16], [3.21, 12.12, 57.02], [2.18, 10.26, 53.75], [3.22, 12.13, 52.6], [3.23, 12.14, 50.17], [2.19, 10.26, 49.02], [3.21, 12.12, 45.76], [7.73, 12.16, 44.61], [7.73, 12.16, 42.18], [3.21, 12.12, 41.03], [2.18, 10.26, 37.77], [3.22, 12.14, 36.63], [3.21, 12.14, 34.2], [2.16, 10.26, 33.08], [6.7, 10.29, 61.76], [4.49, 10.33, 60.61], [4.48, 10.33, 58.16], [6.69, 10.29, 57.02], [5.66, 8.43, 53.75], [6.71, 10.31, 52.6], [6.71, 10.31, 50.17], [5.67, 8.43, 49.02], [6.69, 10.29, 45.76], [4.48, 10.33, 44.61], [4.48, 10.33, 42.18], [6.69, 10.29, 41.03], [5.66, 8.43, 37.77], [6.71, 10.3, 36.64], [6.69, 10.3, 34.22], [5.65, 8.44, 33.05], [6.93, 6.63, 61.76], [4.72, 6.68, 60.61], [4.72, 6.68, 58.16], [6.93, 6.63, 57.02], [5.9, 4.77, 53.75], [6.94, 6.65, 52.6], [6.94, 6.65, 50.17], [5.9, 4.78, 49.02], [6.92, 6.63, 45.76], [4.71, 6.67, 44.61], [4.72, 6.67, 42.18], [6.93, 6.63, 41.03], [5.9, 4.77, 37.77], [6.94, 6.65, 36.62], [6.95, 6.65, 34.18], [5.9, 4.78, 33.04], [3.45, 8.46, 61.76], [7.97, 8.51, 60.61], [7.97, 8.5, 58.16], [3.44, 8.46, 57.02], [2.41, 6.6, 53.75], [3.45, 8.48, 52.6], [3.46, 8.48, 50.17], [2.42, 6.61, 49.02], [3.44, 8.46, 45.76], [7.96, 8.5, 44.61], [7.97, 8.5, 42.18], [3.44, 8.46, 41.03], [2.41, 6.6, 37.77], [3.46, 8.48, 36.63], [3.45, 8.47, 34.2], [2.43, 6.6, 33.03], [7.16, 2.98, 61.76], [4.95, 3.02, 60.61], [4.95, 3.02, 58.16], [7.16, 2.97, 57.02], [6.13, 1.12, 53.75], [7.17, 2.99, 52.6], [7.18, 2.99, 50.17], [6.13, 1.12, 49.02], [7.16, 2.97, 45.76], [4.94, 3.01, 44.61], [4.95, 3.01, 42.18], [7.16, 2.97, 41.03], [6.13, 1.12, 37.77], [7.17, 2.99, 36.62], [7.17, 2.98, 34.18], [6.13, 1.11, 33.01], [3.68, 4.8, 61.76], [1.47, 4.85, 60.61], [1.47, 4.85, 58.16], [3.68, 4.8, 57.02], [2.65, 2.95, 53.75], [3.69, 4.82, 52.6], [3.69, 4.82, 50.17], [2.65, 2.95, 49.02], [3.67, 4.8, 45.76], [1.46, 4.84, 44.61], [1.46, 4.84, 42.18], [3.68, 4.8, 41.03], [2.65, 2.95, 37.77], [3.69, 4.82, 36.63], [3.69, 4.83, 34.19], [2.65, 2.96, 33.04], [3.91, 1.15, 61.76], [1.7, 1.19, 60.61], [1.7, 1.19, 58.16], [3.91, 1.14, 57.02], [5.43, 12.09, 53.75], [3.92, 1.16, 52.6], [3.92, 1.16, 50.17], [5.44, 12.09, 49.02], [3.91, 1.14, 45.76], [1.69, 1.18, 44.61], [1.7, 1.18, 42.18], [3.91, 1.14, 41.03], [5.43, 12.09, 37.77], [3.92, 1.16, 36.61], [3.92, 1.16, 34.17], [5.42, 12.07, 33.06]], "largest_force_eV_per_A": 0.016}, "run_times": ["structure search with the learned potential PET-MAD and D3 (208 atoms): 353 s on 16 vCPUs (AMD EPYC).", "r²SCAN+rVV10 potentials and edges of a bulk crystal in our DFT code, 2 runs (8 atoms): 5 to 8 s each on 16 vCPUs (AMD EPYC).", "HSE06 band edges of a bulk crystal in our DFT code, 2 runs (8 atoms): 9 to 18 s each on 16 vCPUs (AMD EPYC, Intel Xeon).", "r²SCAN+rVV10 relaxation of a slab in our DFT code, 5 runs (96 to 208 atoms): 75 to 1,609 s each on 16 vCPUs (AMD EPYC, Intel Xeon).", "r²SCAN+rVV10 single point of a slab in our DFT code, 5 runs (96 to 208 atoms): 67 to 615 s each on 16 vCPUs (AMD EPYC, Intel Xeon)."]}